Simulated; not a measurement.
{"property": "energy of slip along a plane", "host": "GaP", "host_structure": "wurtzite", "slip": "slip by [0 0 0 1] on (1 0 -1 0)", "series": ["The slip by [0 0 0 1] on (1 0 -1 0) in wurtzite crystals", "Slip in wurtzite GaP"], "definition": "It's the generalised stacking-fault energy: the excess over the perfect crystal, for each unit of area, as the crystal above a plane slips on that below. Its highest value is the unstable fault energy, and isn't a dislocation's Peierls barrier. On the straight path the atoms and the cell relax only along the normal. Its second half mirrors its first. No atom relaxes along the vector, and the plane keeps its smallest cell, so a lower route may exist. Where the plane has unlike gaps between its layers of atoms, the curve is for one of them, which the structure shows.", "method": "r²SCAN, with plane waves and PAW, in a leaning periodic cell of 28 atoms with no vacuum, and one slip plane in its 23 Å. The learned potential PET-MAD mapped 187 shifts, up to 2.2 Å to either side of the straight path. It found no route over 4% lower, and r²SCAN's top fell by under 2% when it was shaken and freed sideways. The plane waves faded out smoothly about a cutoff of 360 eV, with Gaussian smearing of 0.05 eV, and energies are taken to zero width. It was relaxed on 7×4×1 (generalised) k-points, and its energy is on 12×7×1. The DFT code's search for lower electronic states ran on each final structure, and included magnetic ones. HSE06, PBEsol and LDA repeated the highest points as single points on r²SCAN's structures, at 300, 300 and 300 eV. The structures were scaled by 0.997 for PBEsol and 0.989 for LDA, which brings the pure host to that functional's own volume. HSE06 took the coarser mesh, and its energies add r²SCAN's change from that to the finer one. There is no spin–orbit coupling, and no vibration or temperature. Neighbours are listed out to 2.88 Å, or to 1.22 times the nearest one's distance if that is more.", "known_errors": "The energy of slip hasn't been checked against measurements. Cells half as long again moved six curves' tops by 0.3% on average. A search on a wider grid, with about four times the points, found no lower unbroken path for any of 20 curves drawn at random.", "geometry_r2SCAN": {"vector_in_the_printed_cells_ang": [0.0, -6.338, 0.0], "its_length_ang": 6.338, "gap_between_the_atomic_planes_ang": 2.218}, "straight_path": {"highest_energy_mJ_per_m2": {"r2SCAN": 1848, "HSE06": 1975, "PBEsol": 1630, "LDA": 1662}, "agreement": "The methods agree on the sign. They span 345, or 19% of their mean size.", "its_share_of_the_vector": 0.27, "steepest_slope_r2SCAN_GPa": 15.53, "curve_r2SCAN": {"share_of_the_vector": [0.062, 0.125, 0.188, 0.25, 0.27, 0.312, 0.375, 0.438, 0.5], "energy_mJ_per_m2": [171, 650, 1254, 1761, 1848, 1593, 1194, 950, 870], "restoring_stress_GPa": [8.55, 14.83, 14.67, 9.17, 1.42, -11.8, -8.2, -4.12, -0.01], "expansion_along_the_normal_ang": [0.0, 0.01, 0.1, 0.1, 0.02, -0.03, 0.04, 0.08, 0.1], "gap_on_the_mesh_eV": [1.8, 1.21, 0.48, 0.0, 0.0, 0.24, 0.8, 1.16, 1.31], "largest_moment_muB": [0.0, 0.0, 0.0, 0.0, 0.05, 0.0, 0.0, 0.0, 0.0], "shortest_distance_across_the_plane_ang": ["Ga–P 2.31", "Ga–P 2.32", "Ga–P 2.40", "Ga–P 2.53", "Ga–P 2.65", "P–P 2.37", "P–P 2.27", "P–P 2.23", "P–P 2.22"]}, "at_the_highest_point_r2SCAN": {"on_the_coarser_mesh_mJ_per_m2": 1851, "nearest_inequivalent_atoms": [{"element": "Ga", "height_ang": -2.21, "neighbours_ang": "2 P at 2.354, 1 P at 2.369, 1 P at 2.377", "bader_charge_e": 0.89, "moment_muB": 0.01}, {"element": "Ga", "height_ang": -1.2, "neighbours_ang": "2 P at 2.328, 1 P at 2.371, 1 P at 2.648, 1 Ga at 2.729", "bader_charge_e": 0.77, "moment_muB": 0.0}, {"element": "P", "height_ang": -1.11, "neighbours_ang": "2 Ga at 2.354, 1 Ga at 2.371, 1 P at 2.810", "bader_charge_e": -0.77, "moment_muB": 0.05}, {"element": "Ga", "height_ang": 1.11, "neighbours_ang": "2 P at 2.335, 1 P at 2.376, 1 Ga at 2.729", "bader_charge_e": 0.69, "moment_muB": 0.01}, {"element": "P", "height_ang": 1.29, "neighbours_ang": "2 Ga at 2.301, 1 Ga at 2.376, 1 Ga at 2.648, 1 P at 2.810", "bader_charge_e": -0.79, "moment_muB": 0.05}, {"element": "P", "height_ang": 2.17, "neighbours_ang": "2 Ga at 2.335, 2 Ga at 2.372", "bader_charge_e": -0.87, "moment_muB": 0.01}], "cell_ang": [[3.842, 0.0, 0.0], [0.0, 6.338, 0.0], [-1.921, -1.711, 23.313]], "atoms_ang": ["Ga 0.000 -0.010 1.089", "P 0.000 3.959 1.095", "Ga 1.921 3.159 2.202", "P 1.921 0.790 2.198", "Ga 1.921 -0.010 4.424", "P 1.921 3.959 4.422", "Ga 0.000 3.159 5.521", "P 0.000 0.790 5.533", "Ga 0.000 -0.010 7.771", "P 0.000 3.959 7.746", "Ga 1.921 3.159 8.789", "P 1.921 0.790 8.873", "Ga 1.921 4.616 11.096", "P 1.921 2.247 11.275", "Ga 0.000 1.448 12.256", "P 0.000 5.416 12.156", "Ga 0.000 4.616 14.390", "P 0.000 2.247 14.457", "Ga 1.921 1.448 15.555", "P 1.921 -0.922 15.509", "Ga 1.921 4.616 17.735", "P 1.921 2.247 17.766", "Ga 0.000 1.448 18.871", "P 0.000 -0.922 18.848", "Ga 0.000 4.616 21.071", "P 0.000 2.247 21.085", "Ga 1.921 1.448 22.193", "P 1.921 -0.922 22.180"]}}, "perfect_crystal_r2SCAN": {"space_group": "P6_3mc (186)", "unstrained_cell_to_which_the_indices_refer": {"a_ang": 3.842, "b_ang": 3.842, "c_ang": 6.338, "alpha": 90.0, "beta": 90.0, "gamma": 120.0}, "bulk_modulus_at_fixed_shape_and_sites_GPa": 88, "unstrained_gap_eV": 1.74, "atoms": [{"element": "Ga", "neighbours_ang": "3 P at 2.358, 1 P at 2.369", "bader_charge_e": 0.93}, {"element": "P", "neighbours_ang": "3 Ga at 2.358, 1 Ga at 2.369", "bader_charge_e": -0.93}]}, "notes_on_the_results": {"doubts": ["In HSE06 the DFT code warned of excitonic_instability. That is a numerical caution on a cell with little or no gap, and not a finding."]}, "run_times": ["r²SCAN relaxation of the perfect crystal, in the DFT code (4 atoms): 10 s on 8 vCPUs (AMD EPYC).", "a search of paths of slip on the learned potential PET-MAD (16 atoms): 30 s on 16 vCPUs (AMD EPYC).", "r²SCAN single points of the perfect crystal, in the DFT code (28 atoms): 42 s on 8 vCPUs (AMD EPYC).", "r²SCAN relaxations and single points along a slip, in the DFT code, 10 runs (28 atoms): 68 to 244 s each on 16 vCPUs (AMD EPYC, Intel Xeon).", "HSE06 single points on r²SCAN's structures, in the DFT code (28 atoms): 374 s on 16 vCPUs (Intel Xeon).", "PBEsol search for the perfect crystal's volume, in the DFT code (4 atoms): 21 s on 8 vCPUs (Intel Xeon).", "PBEsol single points on r²SCAN's structures, in the DFT code (28 atoms): 95 s on 16 vCPUs (AMD EPYC).", "LDA search for the perfect crystal's volume, in the DFT code (4 atoms): 18 s on 8 vCPUs (Intel Xeon).", "LDA single points on r²SCAN's structures, in the DFT code (28 atoms): 51 s on 16 vCPUs (AMD EPYC)."]}